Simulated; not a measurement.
{"property": "local vibrational modes of a defect", "host": "Hf₀.₅Zr₀.₅O₂ in hafnia's polar orthorhombic form, with Hf and Zr in alternate (001) planes", "formula": "HfZrO4", "defect": "N on a site of O paired with Y on a site of Zr", "symbol": "N_O–Y_Zr", "charge": "+1", "space_group_of_the_host": "Pc", "series": ["Local modes of N on a site of O paired with another defect, in Hf₀.₅Zr₀.₅O₂ in hafnia's polar orthorhombic form, with Hf and Zr in alternate (001) planes", "Local modes of N_O–Y_Zr in Hf₀.₅Zr₀.₅O₂ in hafnia's polar orthorhombic form, with Hf and Zr in alternate (001) planes, by charge", "Local modes of N_O–Y_Zr(+1) across hosts"], "method": "Every value is calculated by DFT, and not measured, in the plane-wave PAW program VASP 6.6.1, and is in the meta-GGA r²SCAN unless it's under another method's name. The cell has 96 sites, on the lattice of r²SCAN in our DFT code, with one mean-value k-point, a cutoff of 500 eV and the PAW files Hf_sv_GW, N_GW_new, O_GW_new, Y_sv and Zr_sv_GW. Its charge has a uniform background, and its forces no correction for that. Each run began with a rough one in PBEsol, from neutral atoms, whose mismatch in charge can set off a BRMIX warning there. The form and spin that it starts from were the lowest at this charge in HSE06, in a search of many sites, shapes and spins in our DFT code, on an earlier build, in which this charge is stable for some Fermi levels. That leaves out states whose carrier spreads into the host's bands. Such a search misses a lower form in about 4% of cases. r²SCAN relaxed that start, and moved the light atom (N#1) by ±0.02 Å along three axes. The other force constants began as the perfect supercell's in r²SCAN, with guessed springs for new bonds. Those that a local mode needs were then calculated, by further moves along it, until at least 95% of it lay along calculated moves. That analysis is by our own code. To compare methods, the screened hybrid HSE06 and the GGAs PBEsol and RPBE were each set to relax the defect in that cell, and to move it there along the highest of those modes, up to three (only the highest of a degenerate set), allowing for a small change in their shape. All keep that one lattice. Each method's own would change its values. There is no dispersion term, spin–orbit coupling, temperature or zero-point expansion of the lattice.", "lab_check": "For modes of heavier atoms, r²SCAN passed a check against 45 measured lines in semiconductors, with none in an oxide. It found no mode for one. Its harmonic values of the rest were 2.0% off on average and 9% at worst, and its changes between defects in one host were 8% off, with the right sign in 269 of the 270 that were over 3%. HSE06 was about 2% off, and PBEsol and RPBE 3 to 4% too low. Over both H and heavier atoms, 45 isotope shifts were 4.6% off. Most of the measured lines were read in abstracts, reviews and tables, and no mode in a gap of the host's bands was among them.", "known_error": "In 95 defects in oxides, nitrides and other crystals with wide gaps, a cell of about twice this size changed local modes by 0.5% on average and 2.6% at most, but for one that relaxed otherwise. A 2×2×2 k-mesh changed those of about 120 defects by 0.2% on average and 3% at most. Harder PAW files at 950 eV changed 115 defects' modes by 0.5% on average and 7% at most. Moving every atom changed three defects' by at most 0.2%. A mode near a band's edge can count as local in one cell and not in another, and one can be missed if it's weakly localised, above all in a gap, or if it lies mostly on a displaced neighbour. Under 1,000 cm⁻¹ HSE06's values, which come from its forces, are now and then rough. ", "definitions": "A local mode here lies outside the perfect crystal's phonon bands (over 1% above their top, or in a gap and 2.5% clear of them), and has at least 30% of its kinetic energy on the light atoms and their neighbours. The defect's other atoms may have modes of their own, which are given apart, and only where they were calculated and lie over 2% above the bands. The point group is that of the atoms within about 3 Å of the defect, to 0.05 Å. Modes that it makes degenerate are given as one, at their mean, since the cell's shape and its k-points can split them, and can lower the point group too. Wavenumbers are harmonic unless they're called anharmonic, and are for each element's commonest isotope. Whether a mode shows in infrared absorption or Raman scattering isn't calculated. A light atom's force constants and own wavenumbers are with every other atom held, along its three principal axes, and aren't lines of a spectrum. Its quartiles are those of the wavenumbers among which its kinetic energy along that axis is shared once all atoms move. Inside the host's bands these are rough, since they rest mostly on the perfect crystal's force constants, and are no sharp lines. A small v is a vacancy.", "structure_in_r²SCAN": {"shape": "One N lies 0.56 Å from a 3-fold site of O, with 1 O at 1.38 Å, 2 Hf at 2.16 to 2.22 Å and 1 Y at 2.62 Å. One Y lies on a 7-fold site of Zr, with 7 O at 2.15 to 3.02 Å and 1 N at 2.62 Å. Those two atoms are 2.62 Å apart. Of the host's other atoms, these have drawn apart: Hf–O from 2.14 to 3.07 Å.", "point_group": "C1", "atoms_Å": {"N#1": "0.000 0.000 0.000", "O#2": "-1.327 -0.311 -0.195", "Hf#3": "-1.285 1.594 0.690", "Hf#4": "1.450 -1.588 0.555", "Y#5": "1.114 1.260 -2.003"}, "largest_force_left_eV/Å": 0.004}, "electrons_in_r²SCAN": {"net_spin_μB": 1, "moments_in_the_atoms'_spheres_μB": {"N#1": 0.5, "O#2": 0.19}, "least_gap_within_one_spin_at_the_k_point_eV": 1.64, "energies_of_other_net_spins_above_it_unrelaxed_eV": {"3 μB": 4.4}}, "top_of_the_host's_phonon_bands_in_r²SCAN": "784 cm⁻¹, from the force constants of a perfect cell of 144 sites. Those lack the long-range field of the longest longitudinal optical waves, which may lie higher, or in a gap. Without that field a gap among the optical bands can also close, and a mode in it then isn't listed.", "local_modes": [{"r²SCAN_wavenumber_cm⁻¹": 1051, "degeneracy": 1, "lies": "34% above the host's phonon bands", "motion": "It mainly stretches O#2–N#1.", "shares_of_its_kinetic_energy": {"N#1": 0.56, "O#2": 0.43}, "moves_for_a_longest_of_1": {"N#1": "0.99 0.07 0.10", "O#2": "-0.76 -0.26 -0.18"}, "changes_of_bonds_with_those_moves": {"N#1–O#2": 1.8, "N#1–Hf#3": 0.51, "N#1–Hf#4": -0.63, "N#1–Y#5": -0.38}, "isotopes_in_r²SCAN": [{"change": "¹⁵N in place of ¹⁴N at N#1", "wavenumber_cm⁻¹": 1031, "shift_cm⁻¹": -19.7}, {"change": "¹⁸O in place of ¹⁶O at O#2", "wavenumber_cm⁻¹": 1026, "shift_cm⁻¹": -25.3}], "by_method_cm⁻¹": {"r²SCAN": 1051, "HSE06": 1148, "PBEsol": 1068, "RPBE": 1022}, "methods'_range_as_%_of_their_mean": 11.8}], "light_atoms_in_r²SCAN": [{"atom": "N#1", "neighbours_Å": {"O#2": 1.377, "Hf#3": 2.16, "Hf#4": 2.22, "Y#5": 2.615}, "principal_axes": [{"axis": "-0.99 0.09 -0.07", "force_constant_eV/Å²": 34.7, "own_wavenumber_cm⁻¹": 821, "quartiles_cm⁻¹": [280, 1050, 1050]}, {"axis": "0.07 0.98 0.17", "force_constant_eV/Å²": 17.1, "own_wavenumber_cm⁻¹": 577, "quartiles_cm⁻¹": [510, 620, 660]}, {"axis": "0.09 0.16 -0.98", "force_constant_eV/Å²": 6.14, "own_wavenumber_cm⁻¹": 345, "quartiles_cm⁻¹": [300, 330, 390]}]}], "bonds_by_method_Å": {"N#1–O#2": {"r²SCAN": 1.377, "HSE06": 1.353, "PBEsol": 1.368, "RPBE": 1.387}}, "host_crystal": {"primitive_cell_Å": ["0.0000 5.0511 0.0000", "-0.0077 0.0000 5.0781", "5.2654 0.0000 -0.0080"], "supercell_matrices": {"96 sites": [[0, 0, 2], [1, 2, 0], [-2, 0, 1]]}}, "run_times": ["r²SCAN relaxation, force constants and local modes, in VASP, in the small cell (96 atoms): 4,472 s on 16 vCPUs (AMD EPYC).", "HSE06 relaxation and displacements, in VASP, in the small cell (96 atoms): 11,806 s on 32 vCPUs (AMD EPYC).", "PBEsol relaxation and displacements, in VASP, in the small cell (96 atoms): 2,370 s on 16 vCPUs (Intel Xeon).", "RPBE relaxation and displacements, in VASP, in the small cell (96 atoms): 2,311 s on 16 vCPUs (Intel Xeon).", "r²SCAN single point at another spin, in VASP, in the small cell (96 atoms): 455 s on 16 vCPUs (Intel Xeon)."]}